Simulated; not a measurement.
{"material": "I4₁md NbAs(103) on P6₃mc CdBr₂(0001) [4H polytype]", "family": "metals on semiconductors and insulators", "design": {"substrate": "CdBr2", "film": "NbAs", "fit": 1}, "method": "One abrupt interface between two stoichiometric slabs in vacuum, at 0 K, with the film strained to the substrate. Indices are on the axes of each space group's standard setting. Each crystal was relaxed beforehand in r²SCAN+rVV10 in VASP. The learned potential PET-MAD ranked its faces and endings, and with D3 chose the arrangement, and but for magnetic metals and some other magnets set the film's thinning and inner displacements and each slab's far face, which DFT holds as they are. r²SCAN+rVV10 in our DFT code (PAW, 480 eV, dipole correction) relaxed up to 6 Å on each side of the interface, and the same atoms of each slab alone, for up to three pairs of endings. The values are those of the pair with the highest work of separation less the cost of its two cuts, which is the potential's less what the bare slabs gain in DFT. Band edges are those of the unstrained bulk crystals in HSE06, plus any spin–orbit shift from r²SCAN in VASP, lined up by the atoms' potentials in each slab's middle, and followed to the interface along any field there.", "check_against_measurements": {"summary": "The barriers were compared with published measurements on 249 pairs, whatever face was measured and with a pair's two barriers related by its measured gap, and were 0.45 eV off for electrons and 0.53 for holes (root mean square), with the largest misses on wide gaps. Their differences between two substrates under one metal beat predicting none, though for electrons only narrowly without the gaps of over 5 eV, but those between two metals on one substrate didn't: they were 0.44 eV off against 0.38, though 70% of those measured at 0.2 eV or more had the right sign. The works were compared with those of 62 pairs, mostly from liquid drops on ceramics or glass and then raised by 28% (the median by which the solid metals' calculated surface energies exceed their liquids' measured surface tensions), and were 0.76 J/m² too high on average, most of all on nitrides, SiC and diamond, and their differences were worse than predicting none (1.04 against 0.54 J/m²). The dipole is unchecked. Where two metals' barriers were calculated to differ by 0.65 eV or more, the measured difference was typically a third of that, so a ranking of metals is the calculation's, and may not hold in real contacts. The 25 electron barriers that were calculated at 0.6 eV or less, with 1.5 eV or more for holes, were 0.5 eV too low on average. About a fifth of the library was added after this comparison: most of its magnets, ordered alloys and semimetals, every crystal of over 24 atoms, and those with Pr, Nd or a noble gas. Eleven electron barriers with those metals, seven of them Cr's, were then 0.77 eV off, or 0.43 without Cr on BN, which was 2.2 eV too low. Three more were stopped unfinished.", "properties": {"electron barrier": {"bar": "missed, with an error in a change of substrate of 0.63 eV, against a bar of 0.40 and 1.31 for predicting no change", "least_change_taken_as_resolved": "0.65 eV"}, "hole barrier": {"bar": "missed, with an error in a change of substrate of 0.80 eV, against a bar of 0.40 and 1.71 for predicting no change", "least_change_taken_as_resolved": "0.8 eV"}}, "failed": {"a barrier's change between two metals on one substrate": "an error of 0.44 eV, against a bar of 0.40 and 0.38 for predicting no change", "work of separation": "an error in a change of 1.04 J/m², against a bar of 0.45 and 0.54 for predicting no change"}}, "known_limit": "Against measurements of liquid metals on crystals with a gap, this method's works of separation did worse than predicting no change. They are those of ideal, clean faces, and can be many times the measured ones, above all on diamond, SiC and nitrides.", "warnings": ["Nothing tests how far the two crystals would react in time, or whether this interface could be grown. Other faces, endings or oxygen contents can give very different values."], "substrate": {"formula": "CdBr2", "space_group": "P6_3mc", "lattice_lengths_A": [3.99, 3.99, 12.612], "face": "(0001)", "cells_in_the_ending": 1, "outer_planes_before_relaxing": "Br, Cd at 1.6 Å", "on_the_relaxed_bare_face": "each element's outermost atom lies at a depth of 0.0 Å for Br and 1.6 Å for Cd", "hse06_gap_eV": 3.89, "r2scan_rvv10_gap_without_spin_orbit_coupling_eV": 3.42, "spin_orbit_coupling_included": true, "bare_ionisation_energy_eV": 7.82, "bare_electron_affinity_eV": 3.94}, "film": {"formula": "NbAs", "space_group": "I4_1md", "lattice_lengths_A": [3.454, 3.454, 11.718], "face": "(103)", "cells_in_the_ending": 1, "outer_planes_before_relaxing": "As, NbAs at 0.7 Å, Nb at 1.3 Å, As at 2.6 Å", "on_the_relaxed_bare_face": "each element's outermost atom lies at a depth of 0.0 Å for As and 0.8 Å for Nb", "note": "The lattice lengths are the unstrained crystal's, and the bare levels the strained film's.", "bare_work_function_eV": 4.91}, "fit": "3 cells of NbAs(103) on 6 of CdBr₂(0001), with [31-1] along [11-20], in 82.7 Å² and 132 atoms; the film is strained by +2.9% and −0.8% in the plane and −0.7% along its normal", "values": {"electron_barrier_eV": 0.72, "hole_barrier_eV": 3.17, "work_of_separation_J_per_m2": 0.25, "shortest_distance_across_A": 3.57, "interface_dipole_eV": 0.26}, "standard_errors": {}, "definitions": {"electron_barrier_eV": "The substrate's conduction edge less the Fermi level.", "hole_barrier_eV": "The Fermi level less the substrate's valence edge.", "work_of_separation_J_per_m2": "The energy to part the interface into two relaxed slabs, with the film still strained.", "shortest_distance_across_A": "The shortest distance between an atom of the substrate and one of the film.", "interface_dipole_eV": "How far joining raises the film's levels against the substrate's, from where a common vacuum level puts them."}, "search": ["the learned potential PET-MAD, with D3's dispersion, relaxed 32 placings, and has a work of separation of 0.36 J/m² for this one", "CdBr₂ ends, before relaxing and in one cell of its face, in Br, Cd at 1.6 Å", "NbAs ends, before relaxing and in one cell of its face, in As, NbAs at 0.7 Å, Nb at 1.3 Å, As at 2.6 Å", "this CdBr₂ is the 4H polytype, with four planes of anions to a repeat"], "other_endings": [], "bonding": "shortest distance across 3.57 Å (As–Br, the film's atom first); contacts within 1.17 times their covalent radii and 0.7 Å of both atoms' shortest: none", "structure": {"cell_A": [[-7.98, 0.0, 0.0], [1.995, -10.366, 0.0], [0.0, 0.0, 50.4]], "symbols": "Br Cd Br Br Cd Br Br Cd Br Br Cd Br Br Cd Br Br Cd Br Br Cd Br Br Cd Br Br Cd Br Br Cd Br Br Cd Br Br Cd Br Br Cd Br Br Cd Br Br Cd Br Br Cd Br Br Cd Br Br Cd Br Br Cd Br Br Cd Br Br Cd Br Br Cd Br Br Cd Br Br Cd Br Nb Nb As As Nb Nb As As Nb Nb As As Nb Nb As As Nb Nb As As Nb Nb As As Nb Nb As As Nb Nb As As Nb Nb As As Nb Nb As As Nb Nb As As Nb Nb As As Nb Nb As As Nb Nb As As Nb Nb As As", "substrate_atoms": 72, "positions_from_the_learned_potential_A": [[-3.99, -4.61, 7.22], [-1.99, -5.76, 8.78], [-3.99, -6.91, 10.34], [-2.0, -5.76, 13.48], [-3.99, -4.61, 15.05], [-3.99, -6.91, 16.62], [-3.99, -4.61, 19.79], [-2.0, -5.76, 21.36], [-3.99, -6.91, 22.93], [-2.08, -5.76, 26.12], [-4.0, -4.63, 27.73], [-4.15, -6.94, 29.33], [-5.98, -1.16, 7.22], [-3.99, -2.31, 8.78], [-5.98, -3.46, 10.34], [-3.99, -2.3, 13.48], [-5.98, -1.15, 15.05], [-5.98, -3.46, 16.62], [-5.98, -1.15, 19.79], [-3.99, -2.3, 21.36], [-5.98, -3.46, 22.93], [-4.0, -2.39, 26.02], [-5.96, -1.15, 27.46], [-5.92, -3.37, 29.27], [0.0, -4.61, 7.22], [-5.98, -5.76, 8.78], [0.0, -6.91, 10.34], [-5.98, -5.76, 13.48], [0.0, -4.61, 15.05], [0.0, -6.91, 16.62], [0.0, -4.61, 19.79], [-5.98, -5.76, 21.36], [0.0, -6.91, 22.93], [-6.01, -5.72, 26.15], [-0.03, -4.62, 27.67], [-0.13, -6.97, 29.13], [-1.99, -1.16, 7.22], [0.0, -2.31, 8.78], [-2.0, -3.46, 10.34], [0.0, -2.3, 13.48], [-2.0, -1.15, 15.05], [-2.0, -3.46, 16.62], [-2.0, -1.15, 19.79], [0.0, -2.3, 21.36], [-2.0, -3.46, 22.93], [0.02, -2.39, 26.03], [-2.02, -1.18, 27.46], [-1.97, -3.43, 29.18], [-1.99, -8.07, 7.22], [0.0, -9.22, 8.78], [-3.99, -0.0, 10.34], [0.0, -9.21, 13.48], [-2.0, -8.06, 15.05], [-3.99, 0.0, 16.62], [-2.0, -8.06, 19.79], [0.0, -9.21, 21.36], [-3.99, 0.0, 22.93], [-0.03, -9.21, 25.99], [-2.05, -8.1, 27.55], [-3.99, -0.03, 29.08], [-5.98, -8.07, 7.22], [-3.99, -9.22, 8.78], [0.0, -0.0, 10.34], [-3.99, -9.21, 13.48], [-5.98, -8.06, 15.05], [0.0, 0.0, 16.62], [-5.98, -8.06, 19.79], [-3.99, -9.21, 21.36], [0.0, 0.0, 22.93], [-4.02, -9.16, 26.01], [-6.05, -8.06, 27.58], [0.0, -0.04, 28.99], [0.55, -5.38, 42.9], [-3.33, -8.13, 42.64], [-0.98, -7.48, 43.18], [-5.4, -6.76, 42.26], [-1.52, -5.83, 41.03], [-6.29, -5.15, 40.3], [-3.02, -7.96, 40.19], [0.19, -7.27, 39.62], [-3.79, -6.33, 38.32], [-0.53, -5.63, 37.7], [-5.95, -5.01, 37.67], [-2.01, -7.76, 37.04], [-6.05, -6.83, 35.78], [-2.76, -6.11, 35.1], [-0.23, -5.5, 35.11], [-4.93, -4.8, 34.51], [-0.32, -7.33, 33.2], [-5.02, -6.64, 32.66], [-2.5, -5.98, 32.5], [0.89, -5.28, 32.0], [-0.12, -1.93, 42.9], [-3.99, -4.68, 42.64], [-1.64, -4.02, 43.18], [-6.06, -3.31, 42.26], [-2.19, -2.37, 41.03], [-6.96, -1.7, 40.3], [-3.69, -4.5, 40.19], [-0.48, -3.81, 39.62], [-4.46, -2.88, 38.32], [-1.19, -2.17, 37.7], [-6.62, -1.55, 37.67], [-2.68, -4.3, 37.04], [-6.72, -3.38, 35.77], [-3.43, -2.67, 35.1], [-0.9, -2.04, 35.11], [-5.59, -1.36, 34.54], [-0.98, -3.87, 33.19], [-5.7, -3.16, 32.66], [-3.18, -2.53, 32.48], [0.21, -1.79, 32.0], [1.21, -8.84, 42.9], [-4.66, -1.22, 42.64], [-2.31, -0.56, 43.18], [-4.73, -10.22, 42.26], [-0.86, -9.28, 41.03], [-5.63, -8.61, 40.3], [-4.35, -1.05, 40.19], [-1.14, -0.36, 39.62], [-3.13, -9.79, 38.32], [0.14, -9.08, 37.7], [-5.29, -8.46, 37.67], [-3.34, -0.85, 37.04], [-5.38, -10.29, 35.77], [-2.1, -9.58, 35.11], [0.43, -8.95, 35.11], [-4.26, -8.24, 34.54], [-1.67, -0.4, 33.2], [-4.39, -10.08, 32.74], [-1.86, -9.44, 32.49], [1.54, -8.73, 31.99]], "relaxed_positions_A": [[-3.99, -4.61, 7.22], [-1.99, -5.76, 8.78], [-3.99, -6.91, 10.34], [-2.0, -5.76, 13.48], [-3.99, -4.61, 15.05], [-3.99, -6.91, 16.62], [-3.99, -4.61, 19.79], [-2.0, -5.76, 21.36], [-3.99, -6.91, 22.93], [-2.03, -5.78, 26.03], [-3.98, -4.65, 27.61], [-4.07, -6.96, 29.16], [-5.98, -1.16, 7.22], [-3.99, -2.31, 8.78], [-5.98, -3.46, 10.34], [-3.99, -2.3, 13.48], [-5.98, -1.15, 15.05], [-5.98, -3.46, 16.62], [-5.98, -1.15, 19.79], [-3.99, -2.3, 21.36], [-5.98, -3.46, 22.93], [-3.98, -2.37, 25.96], [-5.98, -1.18, 27.45], [-5.94, -3.43, 29.11], [0.0, -4.61, 7.22], [-5.98, -5.76, 8.78], [0.0, -6.91, 10.34], [-5.98, -5.76, 13.48], [0.0, -4.61, 15.05], [0.0, -6.91, 16.62], [0.0, -4.61, 19.79], [-5.98, -5.76, 21.36], [0.0, -6.91, 22.93], [-6.01, -5.76, 26.03], [-0.02, -4.64, 27.61], [-0.08, -6.97, 29.11], [-1.99, -1.16, 7.22], [0.0, -2.31, 8.78], [-2.0, -3.46, 10.34], [0.0, -2.3, 13.48], [-2.0, -1.15, 15.05], [-2.0, -3.46, 16.62], [-2.0, -1.15, 19.79], [0.0, -2.3, 21.36], [-2.0, -3.46, 22.93], [-0.01, -2.38, 25.97], [-2.02, -1.19, 27.48], [-1.98, -3.47, 29.15], [-1.99, -8.07, 7.22], [0.0, -9.22, 8.78], [-3.99, -0.0, 10.34], [0.0, -9.21, 13.48], [-2.0, -8.06, 15.05], [-3.99, 0.0, 16.62], [-2.0, -8.06, 19.79], [0.0, -9.21, 21.36], [-3.99, 0.0, 22.93], [-0.04, -9.23, 25.95], [-2.04, -8.11, 27.55], [-4.01, -0.06, 29.07], [-5.98, -8.07, 7.22], [-3.99, -9.22, 8.78], [0.0, -0.0, 10.34], [-3.99, -9.21, 13.48], [-5.98, -8.06, 15.05], [0.0, 0.0, 16.62], [-5.98, -8.06, 19.79], [-3.99, -9.21, 21.36], [0.0, 0.0, 22.93], [-4.0, -9.2, 25.95], [-6.04, -8.08, 27.51], [-0.01, -0.04, 28.97], [0.54, -5.37, 43.01], [-3.34, -8.13, 42.75], [-0.99, -7.47, 43.29], [-5.41, -6.75, 42.36], [-1.54, -5.82, 41.14], [-6.3, -5.14, 40.41], [-3.03, -7.95, 40.3], [0.18, -7.26, 39.73], [-3.81, -6.33, 38.43], [-0.54, -5.62, 37.81], [-5.97, -5.0, 37.78], [-2.03, -7.75, 37.15], [-6.06, -6.82, 35.87], [-2.76, -6.11, 35.22], [-0.23, -5.48, 35.19], [-4.92, -4.78, 34.65], [-0.35, -7.31, 33.28], [-5.05, -6.62, 32.83], [-2.52, -5.95, 32.59], [0.92, -5.25, 32.09], [-0.13, -1.92, 43.01], [-4.0, -4.67, 42.75], [-1.65, -4.01, 43.29], [-6.07, -3.3, 42.36], [-2.2, -2.36, 41.14], [-6.97, -1.69, 40.41], [-3.7, -4.49, 40.3], [-0.49, -3.81, 39.73], [-4.47, -2.87, 38.43], [-1.21, -2.16, 37.81], [-6.63, -1.55, 37.78], [-2.69, -4.3, 37.15], [-6.73, -3.36, 35.87], [-3.43, -2.66, 35.22], [-0.9, -2.02, 35.19], [-5.58, -1.33, 34.66], [-1.01, -3.85, 33.27], [-5.72, -3.16, 32.83], [-3.19, -2.49, 32.59], [0.24, -1.78, 32.08], [1.2, -8.83, 43.01], [-4.67, -1.22, 42.75], [-2.32, -0.56, 43.29], [-4.74, -10.21, 42.36], [-0.87, -9.27, 41.14], [-5.64, -8.6, 40.41], [-4.36, -1.04, 40.3], [-1.15, -0.35, 39.73], [-3.14, -9.78, 38.43], [0.12, -9.07, 37.81], [-5.3, -8.46, 37.78], [-3.36, -0.84, 37.15], [-5.4, -10.27, 35.87], [-2.1, -9.57, 35.23], [0.43, -8.93, 35.2], [-4.26, -8.23, 34.67], [-1.68, -0.39, 33.28], [-4.4, -10.07, 32.86], [-1.87, -9.41, 32.6], [1.57, -8.69, 32.08]], "largest_force_eV_per_A": 0.031}, "run_times": ["structure search with the learned potential PET-MAD and D3 (132 atoms): 151 s on 16 vCPUs (Intel Xeon).", "r²SCAN+rVV10 potentials and edges of a bulk crystal in our DFT code (6 atoms): 5 s on 16 vCPUs (AMD EPYC).", "HSE06 band edges of a bulk crystal in our DFT code (6 atoms): 9 s on 16 vCPUs (AMD EPYC).", "r²SCAN+rVV10 relaxation of a slab in our DFT code, 3 runs (60 to 132 atoms): 37 to 481 s each on 16 vCPUs (Intel Xeon).", "r²SCAN+rVV10 single point of a slab in our DFT code, 3 runs (60 to 132 atoms): 62 to 438 s each on 16 vCPUs (AMD EPYC, Intel Xeon)."]}